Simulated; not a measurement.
{"formula": "SrNiAl9", "space_group": "P6_3/mmc", "property": "Bader charges", "method": {"name": "r²SCAN, with Bader's analysis of the density", "program": "our DFT code", "known_error": "In our tests on over 100 crystals, our DFT code's and VASP's mean charges of an element differed by 0.01 e in the median, and by about 0.3 e at most, in perchlorates, where our DFT code's match a calculation with all the electrons."}, "notes": ["Sites are numbered by element in the order of the structure's list, and are given only where an element's atoms differ by 0.05 e or more.", "A Bader charge is not an oxidation state: in a salt it's usually smaller, and in an alloy it also counts how the atoms share the space.", "Our own script averages the atoms' charges, and gives any maximum of the density on a bond between two like atoms of a non-metal or metalloid to those atoms.", "Electrons between the atoms, as in an electride, count as an atom's unless the density has a maximum there."], "structure": {"cell": {"a": 7.568, "c": 7.99}, "sites": [["Sr", "2b", 0, 0, 0.25], ["Ni", "2c", "1/3", "2/3", 0.25], ["Al", "6h", 0.5214, 0.0428, 0.25], ["Al", "12k", 0.2108, 0.4216, 0.0137]], "relaxed_in": "r²SCAN", "starting_structure": "a guess, made by putting other elements into another crystal's structure, and relaxing or resizing it with learned potentials"}, "values": {"mean_charges_e": {"Sr": 1.31, "Ni": -4.26, "Al": 0.33}, "charges_of_unlike_sites_e": {"Al1": 0.39, "Al2": 0.3}, "mean_basin_volumes_Å3": {"Sr": 19.4, "Ni": 30.3, "Al": 16.5}}, "ground_state": {"method": "r²SCAN", "program": "our DFT code", "energy_above_hull_meV_per_atom": 5, "magnetic_order": "none"}, "run_times": {"this_property": ["Our DFT code, r²SCAN single point with Bader charges (22 atoms, 7×7×7 k-mesh): 16 s on 16 vCPUs (AMD EPYC)."]}}